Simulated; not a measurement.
{"formula": "PtNb8S20", "space_group": "C2/m", "property": "orbital make-up of the electronic states", "method": {"name": "r²SCAN+rVV10, with Löwdin's projections of the states", "program": "our DFT code", "known_error": "In our tests on 61 crystals, our DFT code and VASP agreed within 0.05 eV on a centre and 1 point on a share nine times in ten, but another choice of orbitals often changes a share by 10 to 60% of itself, and typically moves a centre by 0.1 eV, or by 0.3 for an early metal's d and 0.7 for a metal's p."}, "notes": ["Our DFT code projects the states on free atoms' orbitals, made orthogonal by Löwdin's method, and our own script averages over energy, so counts and shares are approximate.", "A shell's centre is the mean energy of the middle 80% of its filled states, over all its element's atoms, and its marks are the means around their 10% and 90% points. Its count includes its share of the bonds, so a formally empty shell has one too.", "Energies are from the Fermi level, and states are counted down to −12 eV, or −17 for Nb 4d and S 3p. A shell may have gaps between its marks, so its centre is a mean and needn't be a level. Weight in a distant band can pull a mark far out, and the centre too.", "Densities of states are of both spins, and are converged to about 5%, except beside narrow peaks and in dips. Those at the Fermi level are averaged over about 0.1 eV, so beside a steep edge they take in its tail.", "The rest of the states lies in shells that aren't named, such as most elements' outer s, or in no orbital, as between the atoms. Most metals' empty p shells aren't projected on, so their neighbours' counts and shares take in part of that weight.", "These states are calculated without spin–orbit coupling, which would split Pt 5d."], "caution": "The crystal's structure or ground state is in some doubt; see the notes after the results.", "values": {"filled_shells": {"Pt 5d": {"electrons_per_atom": 8.5, "centre_eV": -3.54, "lower_mark_eV": -5.8, "upper_mark_eV": -1.2}, "Nb 4d": {"electrons_per_atom": 4.0, "centre_eV": null, "lower_mark_eV": null, "upper_mark_eV": -0.7}, "S 3p": {"electrons_per_atom": 4.3, "centre_eV": -3.55, "lower_mark_eV": -6.0, "upper_mark_eV": -1.4}}, "states_at_the_fermi_level_per_eV_per_atom": 0.26, "mean_states_per_eV_per_atom_in_ranges_from_the_fermi_level": {"−1.5 to 0 eV": 0.37, "−0.3 to 0 eV": 0.33, "0 to 0.3 eV": 0.24, "0 to 1.5 eV": 0.2}, "shares_at_the_fermi_level_percent": {"Nb 4d": 66, "S 3p": 28, "Pt 5d": 1, "the rest": 5}, "states_at_the_fermi_level_per_eV_per_atom_of_its_element": {"Pt 5d": 0.073, "Nb 4d": 0.61, "S 3p": 0.1}}, "structure": {"cell": {"a": 19.456, "b": 3.333, "c": 18.596, "beta": 107.38}, "sites": [["Pt", "2a", 0, 0, 0], ["Nb", "4i", 0.1726, 0, 0.8101], ["Nb", "4i", 0.2267, 0, 0.2789], ["Nb", "4i", 0.3468, 0, 0.558], ["Nb", "4i", 0.4207, 0, 0.0937], ["S", "4i", 0.0189, 0, 0.1306], ["S", "4i", 0.0528, 0, 0.3939], ["S", "4i", 0.0959, 0, 0.5092], ["S", "4i", 0.1212, 0, 0.0081], ["S", "4i", 0.1734, 0, 0.6772], ["S", "4i", 0.245, 0, 0.4281], ["S", "4i", 0.3028, 0, 0.825], ["S", "4i", 0.2929, 0, 0.0874], ["S", "4i", 0.3614, 0, 0.6988], ["S", "4i", 0.427, 0, 0.2294]], "relaxed_in": "r²SCAN+rVV10", "starting_structure": "a guess, made by putting other elements into another crystal's structure, and relaxing or resizing it with learned potentials"}, "ground_state": {"method": "r²SCAN+rVV10", "program": "our DFT code", "energy_above_hull_meV_per_atom": 0, "magnetic_order": "antiferromagnetic", "kind_of_order_is_decided_in_this_method": false}, "notes_on_the_results": {"notes": ["Part of Nb 4d lies far down, among the s bands, which pull its lower mark down to −9.9 eV, and can pull its centre too, which comes out at −3.60 eV, so neither is given as a value.", "Within 1.5 eV of the Fermi level the density of states, per eV and atom and averaged over about 0.1 eV, is highest (0.69) at the lower end of that range. Within 1.5 eV of the Fermi level it is lowest (0.067) at +0.75 eV.", "The remaining notes are on the crystal's structure and ground state.", "The magnetic order is undecided, since the lowest states are too close to rank with confidence. DFT often gives a metal weak moments that the real one lacks, so this one's may not be real."]}, "run_times": {"this_property": ["Our DFT code, r²SCAN+rVV10 single point with density of states (58 atoms, 363 k-points, 1,600-point k-mesh for the density of states, spin-polarised): 69 min on 32 vCPUs (AMD EPYC)."]}}